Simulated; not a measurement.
{"reaction": "InF3 + SiH3N(CH3)2 → In(N(CH3)2)F2 + SiH3F", "what": "Exchange of ligands in the gas: F on In changes places with N(CH3)2 on the Si of SiH3N(CH3)2.", "about": "One reaction of two uncharged molecules in the gas. The first is a precursor for atomic layer or chemical vapour deposition, a fragment of one or the product of its earlier exchanges, and the other a co-reactant, etchant, by-product or radical that it may meet. Such reactions run where doses overlap, and are only analogues of those on a surface. The reaction was listed by rule, so the same pair may react faster in another way, and its molecules may never have been made. Each is taken as a monomer, though some, such as BH3 and many of Al's, dimerise. Formulas show which atoms are joined, and no multiple bonds.", "method": {"program": "PySCF 2.15.1, in Gaussian basis sets with density fitting. Elements beyond Kr have scalar-relativistic core potentials, and lighter ones no relativity.", "search": "The learned potential OrbMol-v2 searched each molecule's shapes, conformers and spins. It sought the path from random guesses with the bonds half made, and by drawing the free molecules together, and followed each saddle down on both sides. Isomers of one complex are taken to interconvert freely.", "structures": "The lowest few forms of each molecule and the lowest path's saddles were relaxed in ωB97X-D3(BJ), in def2-TZVP with def2-SVP on C and H. So were that path's intermediates, and the reactants' complex and the deepest one where the potential binds them by over 34 kJ/mol, in one whole spin. That functional also gave the harmonic vibrations (by finite differences), the dipoles, the Mayer bond orders and the Hirshfeld charges, whose free atoms are spherical, spin-restricted Hartree–Fock ones.", "energies": "Single points on those structures in def2-TZVPD, with no counterpoise correction. ωB97M-V is the main method, and each molecule has the spin that is lowest in it. Open shells are unrestricted, and so is a singlet saddle, pair's complex or molecule with a partly filled d shell, where ωB97X-D3(BJ) finds that lower. Those states were tested for stability only in that functional, from which the others start. The d⁰ molecules of Cr, Ru and Os were tested too, unless a doubt says otherwise, but are taken as open shells only where all four functionals prefer that by 8 kJ/mol or more, since exact exchange favours it. Other singlet molecules are restricted and untested. r²SCAN has no exact exchange, and usually puts barriers too low. Spin–orbit coupling is left out, but for the levels of free O, OH and halogen atoms, which are from separate first-order PBE0 runs in our DFT code.", "CCSD(T)": "On restricted Hartree–Fock orbitals with a frozen core, in def2-TZVPP, plus MP2's change on going to def2-QZVPP. It isn't extrapolated to a complete basis. Transition metals' outer s and p shells, and the d shells of Ga to Br and In to I, are correlated in these valence bases with no counterpoise correction, which overbinds their saddles and complexes (by up to 26 kJ/mol, or 39%, in a few tests in MP2).", "thermal_terms": "Ideal gases at 1 bar, of rigid rotors with unscaled harmonic vibrations, each in one conformer. The entropy of modes under about 100 cm⁻¹ is damped by Grimme's formula. All the methods share these terms."}, "known_errors": ["Against measurements on small molecules, ωB97M-V missed three of our five marks. Its reaction enthalpies are off by 7 kJ/mol on average (8%) in 27 cases with no transition metal, which passed, and by 20 (24%) in 14 with one, which missed. Its 16 rates of abstraction are off threefold on average, which passed. Its 12 other rates are off twentyfold, and their changes between like cases by 106%, which missed. The worst are its only two of transition metals: Ti(NMe2)4 with NH3 is ten million times too slow, for no known reason, and Fe(CO)4 with H2, which changes spin, 20,000 times too fast. Its 20 activation energies are off by 7 kJ/mol (42%), which missed. In that order CCSD(T), which lacks that Ti case, is off by 6%, 16%, elevenfold, eightfold and 21%. Four more cases have no calculated rate. Nearly all the rates are of silanes and germanes, and none is of Mo, W, Ru, Rh or Ir, nor of an exchange between centres, a silylation, an addition to an oxo or a transfer of O.", "In 47 random cases with a rate, most of them small, a separate search from other random starts gave one over ten times higher in 1 (2%), by 300,000 times, and over ten times lower in 2.", "DFT refines only the potential's lowest saddle for a stage, unless that fails. "], "molecules": {"InF3": {"spin": "singlet", "reacting_bonds": ["In–F 1.92 Å, order 0.91"], "charges_e": ["In +0.99"], "dipole_D": 0.01, "symmetry_number": 6}, "SiH3N(CH3)2": {"spin": "singlet", "reacting_bonds": ["Si–N 1.72 Å, order 1.11"], "charges_e": ["Si +0.34"], "dipole_D": 1.06, "symmetry_number": 1}, "In(N(CH3)2)F2": {"spin": "singlet", "reacting_bonds": ["In–N 1.97 Å, order 1.12"], "charges_e": ["In +0.83"], "dipole_D": 3.84, "symmetry_number": 2}, "SiH3F": {"spin": "singlet", "reacting_bonds": ["Si–F 1.61 Å, order 1.06"], "charges_e": ["Si +0.43"], "dipole_D": 1.32, "symmetry_number": 3}}, "reaction_enthalpy_at_298_K_kJ_mol": {"ωB97M-V": -49.2, "PW6B95-D3(BJ)": -50.5, "PBE0-D3(BJ)": -47.6, "r²SCAN-D4": -48.6, "CCSD(T)": -60.3, "range": "12.7 kJ/mol, 25% of their mean size", "signs": "agree"}, "of_which_zero_point_kJ_mol": -0.5, "reaction_entropy_at_298_K_J_mol_K": -4.8, "ωB97M-V_reaction_free_energy_at_1_bar_kJ_mol": {"100 °C": -46.8, "200 °C": -45.3, "300 °C": -43.7, "400 °C": -41.9}, "paths": [{"whole_spin": "singlet", "tries": 88, "path": "The lowest found, which DFT didn't confirm whole, so it has no rate. A lower one may exist.", "stages": [{"no_saddle_in_DFT": "The potential has one between the reactants' complex and the products' complex. DFT converged one from it, but its descents didn't reach those minima.", "electronic_energy_of_the_potentials_saddle_over_the_free_reactants_kJ_mol": {"ωB97M-V": -99.0, "PW6B95-D3(BJ)": -96.6, "PBE0-D3(BJ)": -93.9, "r²SCAN-D4": -100.2, "range": "6.3 kJ/mol, 6% of their mean size", "signs": "agree"}}], "lowest_complexes_found": [{"what": "the reactants' complex", "enthalpy_over_the_free_reactants_at_298_K_kJ_mol": {"ωB97M-V": -140.2, "PW6B95-D3(BJ)": -131.2, "PBE0-D3(BJ)": -132.9, "r²SCAN-D4": -138.3, "range": "9.0 kJ/mol, 7% of their mean size", "signs": "agree"}, "entropy_at_298_K_J_mol_K": -163.9, "parting": ["In–F 1.96 Å, order 0.78", "Si–N 1.80 Å, order 0.89"], "forming": ["In–N 2.23 Å, order 0.40", "Si–F 3.09 Å, order 0.04"], "charge_on_the_first_reactants_atoms_e": -0.34}]}], "run_times": ["search over shapes, conformers and spins, with the learned potential OrbMol-v2, 4 runs (4 to 13 atoms): 13 to 27 s each on 4 vCPUs (AMD EPYC, Intel Xeon).", "ωB97X-D3(BJ) relaxations and vibrations, and single points in four functionals, in PySCF, 3 runs (4 to 13 atoms): 30 to 245 s each on 4 vCPUs (AMD EPYC).", "ωB97X-D3(BJ) relaxations and vibrations, and single points in four functionals, in PySCF (12 atoms): 408 s on 8 vCPUs (Intel Xeon).", "search for a reaction's path, with the learned potential OrbMol-v2 (17 atoms): 632 s on 16 vCPUs (AMD EPYC).", "ωB97X-D3(BJ) saddle search and vibrations, and single points in four functionals, in PySCF (17 atoms): 3,905 s on 8 vCPUs (Intel Xeon).", "ωB97X-D3(BJ) relaxation of a complex, its vibrations, and single points in four functionals, in PySCF (17 atoms): 1,382 s on 8 vCPUs (AMD EPYC).", "CCSD(T) in a triple-zeta basis, and MP2 in that and a quadruple-zeta one, in PySCF, 2 runs (4 to 5 atoms): 18 to 72 s each on 4 vCPUs (AMD EPYC).", "CCSD(T) in a triple-zeta basis, and MP2 in that and a quadruple-zeta one, in PySCF (13 atoms): 349 s on 8 vCPUs (AMD EPYC).", "CCSD(T) in a triple-zeta basis, and MP2 in that and a quadruple-zeta one, in PySCF (12 atoms): 1,279 s on 16 vCPUs (AMD EPYC)."]}